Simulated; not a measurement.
{"material": "Fm-3m Co₂MnSi(110) on Fm-3m K₂Se(110)", "family": "metals on semiconductors and insulators", "design": {"substrate": "K2Se", "film": "Co2MnSi", "fit": 1}, "method": "One abrupt interface between two stoichiometric slabs in vacuum, at 0 K, with the film strained to the substrate. Indices are on the axes of each space group's standard setting. Each crystal was relaxed beforehand in r²SCAN+rVV10 in VASP. The learned potential PET-MAD ranked its faces and endings, and with D3 chose the arrangement, and but for magnetic metals and some other magnets set the film's thinning and inner displacements and each slab's far face, which DFT holds as they are. r²SCAN+rVV10 in our DFT code (PAW, 480 eV, dipole correction) relaxed up to 6 Å on each side of the interface, and the same atoms of each slab alone, for up to three pairs of endings. The values are those of the pair with the highest work of separation less the cost of its two cuts, which is the potential's less what the bare slabs gain in DFT. Band edges are those of the unstrained bulk crystals in HSE06, plus any spin–orbit shift from r²SCAN in VASP, lined up by the atoms' potentials in each slab's middle, and followed to the interface along any field there.", "check_against_measurements": {"summary": "The barriers were compared with published measurements on 249 pairs, whatever face was measured and with a pair's two barriers related by its measured gap, and were 0.45 eV off for electrons and 0.53 for holes (root mean square), with the largest misses on wide gaps. Their differences between two substrates under one metal beat predicting none, though for electrons only narrowly without the gaps of over 5 eV, but those between two metals on one substrate didn't: they were 0.44 eV off against 0.38, though 70% of those measured at 0.2 eV or more had the right sign. The works were compared with those of 62 pairs, mostly from liquid drops on ceramics or glass and then raised by 28% (the median by which the solid metals' calculated surface energies exceed their liquids' measured surface tensions), and were 0.76 J/m² too high on average, most of all on nitrides, SiC and diamond, and their differences were worse than predicting none (1.04 against 0.54 J/m²). The dipole is unchecked. Where two metals' barriers were calculated to differ by 0.65 eV or more, the measured difference was typically a third of that, so a ranking of metals is the calculation's, and may not hold in real contacts. The 25 electron barriers that were calculated at 0.6 eV or less, with 1.5 eV or more for holes, were 0.5 eV too low on average. About a fifth of the library was added after this comparison: most of its magnets, ordered alloys and semimetals, every crystal of over 24 atoms, and those with Pr, Nd or a noble gas. Eleven electron barriers with those metals, seven of them Cr's, were then 0.77 eV off, or 0.43 without Cr on BN, which was 2.2 eV too low. Three more were stopped unfinished.", "properties": {"electron barrier": {"bar": "missed, with an error in a change of substrate of 0.63 eV, against a bar of 0.40 and 1.31 for predicting no change", "least_change_taken_as_resolved": "0.65 eV"}, "hole barrier": {"bar": "missed, with an error in a change of substrate of 0.80 eV, against a bar of 0.40 and 1.71 for predicting no change", "least_change_taken_as_resolved": "0.8 eV"}}, "failed": {"a barrier's change between two metals on one substrate": "an error of 0.44 eV, against a bar of 0.40 and 0.38 for predicting no change", "work of separation": "an error in a change of 1.04 J/m², against a bar of 0.45 and 0.54 for predicting no change"}}, "known_limit": "Against measurements of liquid metals on crystals with a gap, this method's works of separation did worse than predicting no change. They are those of ideal, clean faces, and can be many times the measured ones, above all on diamond, SiC and nitrides. Our DFT code often warns that a k-mesh, which is shifted off Γ, lacks the crystal's symmetry. For 107 bulk crystals with that warning, the HSE06 gaps were within 0.1 eV of VASP's. Its effect on the slabs is untested.", "warnings": ["Nothing tests how far the two crystals would react in time, or whether this interface could be grown. Other faces, endings or oxygen contents can give very different values."], "substrate": {"formula": "K2Se", "space_group": "Fm-3m", "lattice_lengths_A": [7.636, 7.636, 7.636], "face": "(110)", "cells_in_the_ending": 1, "outer_planes_before_relaxing": "K₂Se, K₂Se at 2.7 Å", "on_the_relaxed_bare_face": "each element's outermost atom lies at a depth of 0.0 Å for K and 0.1 Å for Se", "hse06_gap_eV": 2.96, "r2scan_rvv10_gap_without_spin_orbit_coupling_eV": 2.48, "spin_orbit_coupling_included": true, "bare_ionisation_energy_eV": 4.55, "bare_electron_affinity_eV": 1.59}, "film": {"formula": "Co2MnSi", "space_group": "Fm-3m", "lattice_lengths_A": [5.573, 5.573, 5.573], "face": "(110)", "cells_in_the_ending": 1, "outer_planes_before_relaxing": "Co₂MnSi, Co₂MnSi at 2.0 Å", "on_the_relaxed_bare_face": "each element's outermost atom lies at a depth of 0.0 Å for Mn, 0.1 Å for Co and 0.2 Å for Si", "note": "The lattice lengths are the unstrained crystal's, and the bare levels the strained film's.", "bare_work_function_eV": 4.78}, "fit": "2 cells of Co₂MnSi(110) on 1 of K₂Se(110), with [001] along [1-10], in 41.2 Å² and 69 atoms; the film is strained by −3.1% and −3.1% in the plane and +3.4% along its normal", "values": {"electron_barrier_eV": 0.85, "hole_barrier_eV": 2.11, "work_of_separation_J_per_m2": 0.9, "shortest_distance_across_A": 2.48, "interface_dipole_eV": 2.34}, "standard_errors": {}, "definitions": {"electron_barrier_eV": "The substrate's conduction edge less the Fermi level.", "hole_barrier_eV": "The Fermi level less the substrate's valence edge.", "work_of_separation_J_per_m2": "The energy to part the interface into two relaxed slabs, with the film still strained.", "shortest_distance_across_A": "The shortest distance between an atom of the substrate and one of the film.", "interface_dipole_eV": "How far joining raises the film's levels against the substrate's, from where a common vacuum level puts them."}, "search": ["the learned potential PET-MAD, with D3's dispersion, relaxed 32 placings, and has a work of separation of 0.84 J/m² for this one", "K₂Se ends, before relaxing and in one cell of its face, in K₂Se, K₂Se at 2.7 Å", "Co₂MnSi ends, before relaxing and in one cell of its face, in Co₂MnSi, Co₂MnSi at 2.0 Å", "the potential has no spin, and was given Ni in place of Co", "in the search, ferromagnetic Co₂MnSi kept its bulk's structure throughout"], "other_endings": [], "bonding": "shortest distance across 2.48 Å (Mn–Se, the film's atom first); contacts within 1.17 times their covalent radii and 0.7 Å of both atoms' shortest: Mn–Se 2.4 per nm² at 2.48 Å, Co–K 9.7 per nm² at 3.23–3.28 Å, Si–K 7.3 per nm² at 3.44–3.61 Å", "structure": {"cell_A": [[5.4, 0.0, 0.0], [0.0, 7.636, 0.0], [0.0, 0.0, 43.2]], "symbols": "K K Se K K Se K K Se K K Se K K Se K K Se K K Se Co Co Mn Si Co Co Mn Si Co Co Mn Si Co Co Mn Si Co Co Mn Si Co Co Mn Si Co Co Mn Si Co Co Mn Si Co Co Mn Si Co Co Mn Si Co Co Mn Si Co Co Mn Si", "substrate_atoms": 21, "positions_from_the_learned_potential_A": [[2.7, 1.77, 7.08], [2.7, 5.87, 7.07], [5.39, 7.63, 7.21], [5.4, 5.72, 9.79], [5.4, 1.92, 9.79], [2.69, 3.82, 9.67], [2.7, 1.91, 12.44], [2.7, 5.73, 12.44], [0.0, 0.0, 12.44], [0.0, 5.73, 15.14], [5.4, 1.91, 15.14], [2.7, 3.82, 15.14], [2.7, 1.91, 17.84], [2.7, 5.73, 17.84], [0.0, 0.0, 17.84], [0.0, 5.7, 20.54], [0.0, 1.92, 20.54], [2.69, 3.81, 20.47], [2.69, 1.91, 23.08], [2.71, 5.72, 23.09], [0.0, 7.63, 23.33], [4.11, 3.7, 36.13], [1.41, 3.7, 36.13], [2.76, 5.61, 36.13], [0.06, 5.61, 36.13], [1.41, 5.61, 34.09], [4.11, 5.61, 34.09], [0.06, 3.7, 34.09], [2.76, 3.7, 34.09], [4.11, 3.7, 32.05], [1.41, 3.7, 32.05], [2.76, 5.61, 32.05], [0.06, 5.61, 32.05], [1.41, 5.61, 30.01], [4.11, 5.61, 30.01], [0.06, 3.7, 30.01], [2.76, 3.7, 30.01], [4.11, 3.7, 27.98], [1.41, 3.7, 27.98], [2.76, 5.61, 27.98], [0.06, 5.61, 27.98], [1.41, 5.61, 25.94], [4.11, 5.61, 25.94], [0.06, 3.7, 25.94], [2.76, 3.7, 25.94], [4.11, 7.52, 36.13], [1.41, 7.52, 36.13], [2.76, 1.79, 36.13], [0.06, 1.79, 36.13], [1.41, 1.79, 34.09], [4.11, 1.79, 34.09], [0.06, 7.52, 34.09], [2.76, 7.52, 34.09], [4.11, 7.52, 32.05], [1.41, 7.52, 32.05], [2.76, 1.79, 32.05], [0.06, 1.79, 32.05], [1.41, 1.79, 30.01], [4.11, 1.79, 30.01], [0.06, 7.52, 30.01], [2.76, 7.52, 30.01], [4.11, 7.52, 27.98], [1.41, 7.52, 27.98], [2.76, 1.79, 27.98], [0.06, 1.79, 27.98], [1.41, 1.79, 25.94], [4.11, 1.79, 25.94], [0.06, 7.52, 25.94], [2.76, 7.52, 25.94]], "relaxed_positions_A": [[2.7, 1.77, 7.08], [2.7, 5.87, 7.07], [5.39, 7.63, 7.21], [5.4, 5.72, 9.79], [5.4, 1.92, 9.79], [2.69, 3.82, 9.67], [2.7, 1.91, 12.44], [2.7, 5.73, 12.44], [0.0, 0.0, 12.44], [0.0, 5.73, 15.14], [5.4, 1.91, 15.14], [2.7, 3.82, 15.14], [2.7, 1.91, 17.84], [2.7, 5.73, 17.84], [0.0, 0.0, 17.84], [0.0, 5.71, 20.54], [0.0, 1.94, 20.53], [2.7, 3.82, 20.48], [2.7, 1.91, 23.16], [2.7, 5.71, 23.17], [0.0, 7.67, 23.2], [4.11, 3.64, 36.16], [1.41, 3.64, 36.16], [2.76, 5.55, 36.16], [0.06, 5.55, 36.16], [1.41, 5.55, 34.12], [4.11, 5.55, 34.12], [0.06, 3.64, 34.12], [2.76, 3.64, 34.12], [4.11, 3.64, 32.09], [1.41, 3.64, 32.09], [2.76, 5.55, 32.09], [0.06, 5.55, 32.09], [1.42, 5.55, 30.09], [4.1, 5.55, 30.09], [0.06, 3.64, 30.08], [2.76, 3.64, 30.07], [4.13, 3.64, 28.08], [1.39, 3.64, 28.08], [2.76, 5.55, 28.11], [0.06, 5.55, 28.05], [1.48, 5.55, 26.15], [4.04, 5.55, 26.15], [0.06, 3.65, 25.92], [2.76, 3.64, 26.12], [4.11, 7.46, 36.16], [1.41, 7.46, 36.16], [2.76, 1.73, 36.16], [0.06, 1.73, 36.16], [1.41, 1.73, 34.12], [4.11, 1.73, 34.12], [0.06, 7.46, 34.12], [2.76, 7.46, 34.12], [4.11, 7.46, 32.09], [1.41, 7.46, 32.09], [2.76, 1.73, 32.09], [0.06, 1.73, 32.09], [1.42, 1.73, 30.08], [4.1, 1.73, 30.08], [0.06, 7.46, 30.08], [2.76, 7.46, 30.06], [4.16, 7.46, 28.05], [1.36, 7.46, 28.05], [2.76, 1.73, 28.1], [0.06, 1.73, 28.05], [1.46, 1.73, 26.14], [4.06, 1.73, 26.14], [0.06, 7.45, 25.67], [2.76, 7.46, 26.19]], "largest_force_eV_per_A": 0.073}, "run_times": ["structure search with the learned potential PET-MAD and D3 (69 atoms): 114 s on 16 vCPUs (AMD EPYC).", "r²SCAN+rVV10 potentials and edges of a bulk crystal in our DFT code (3 atoms): 5 s on 16 vCPUs (AMD EPYC).", "HSE06 band edges of a bulk crystal in our DFT code (3 atoms): 11 s on 16 vCPUs (AMD EPYC).", "r²SCAN+rVV10 relaxation of a slab in our DFT code, 3 runs (21 to 69 atoms): 31 to 1,195 s each on 16 vCPUs (AMD EPYC, Intel Xeon).", "r²SCAN+rVV10 single point of a slab in our DFT code, 3 runs (21 to 69 atoms): 31 to 295 s each on 16 vCPUs (AMD EPYC, Intel Xeon)."]}